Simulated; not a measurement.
{"title": "A surface atom desorbs with its end groups (the surface: bare MgO(100); the earlier steps: 2 × HCl on one Mg; what leaves with it: Cl₂; the atom: Mg)", "sort": "a surface atom desorbs with its end groups", "series": [{"series": "A surface atom desorbs with its end groups (the earlier steps: 2 × HCl on one cation; what leaves with it: Cl₂)", "what_changes": "the surface and its site", "here": "bare MgO(100); Mg"}, {"series": "A surface atom desorbs with its end groups (the surface: bare MgO(100); the earlier steps: 2 × HX on one Mg; what leaves with it: X₂; the atom: Mg)", "what_changes": "the halogen X", "here": "Cl"}], "method": "The structures were to be converged with r²SCAN+rVV10 on a slab, in VASP 6.6.1, after any search for them with a learned potential.", "no_result": "The step wasn't searched, since the product of the earlier step *MgCl + *O + HCl(g) → *MgCl–Cl + *O–H rearranged as it relaxed. ", "run_times": ["search for the lowest product with the learned potential PET-MAD and D3(BJ), 3 runs (98 to 100 atoms): 205 to 235 s each on 16 vCPUs (AMD EPYC).", "r²SCAN+rVV10 relaxation in VASP, with the learned potential PET-MAD choosing the steps, 3 runs (96 to 98 atoms): 263 to 387 s each on 16 vCPUs (AMD EPYC, Intel Xeon).", "r²SCAN+rVV10 single point in VASP, after a rough start in RPBE, 5 runs (96 to 100 atoms): 175 to 255 s each on 32 vCPUs (AMD EPYC).", "r²SCAN+rVV10 relaxation of a molecule in VASP, with the learned potential PET-MAD choosing the steps (2 atoms): 57 s on 8 vCPUs (AMD EPYC).", "r²SCAN+rVV10 single point of a molecule in VASP, after a rough start in RPBE (2 atoms): 91 s on 8 vCPUs (AMD EPYC).", "r²SCAN+rVV10 relaxation in VASP, with the learned potential PET-MAD choosing the steps, 2 runs (98 to 100 atoms): 224 to 280 s each on 32 vCPUs (AMD EPYC)."]}